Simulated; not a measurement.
{"formula": "K8PbTe6", "space_group": "I-42m", "property": "orbital make-up of the electronic states", "method": {"name": "r²SCAN+rVV10, with Löwdin's projections of the states", "program": "our DFT code", "known_error": "In our tests on 61 crystals, our DFT code and VASP agreed within 0.05 eV on a centre and 1 point on a share nine times in ten, but another choice of orbitals often changes a share by 10 to 60% of itself, and typically moves a centre by 0.1 eV, or by 0.3 for an early metal's d and 0.7 for a metal's p."}, "notes": ["Our DFT code projects the states on free atoms' orbitals, made orthogonal by Löwdin's method, and our own script averages over energy, so counts and shares are approximate.", "A shell's centre is the mean energy of the middle 80% of its filled states, over all its element's atoms, and its marks are the means around their 10% and 90% points. Its count includes its share of the bonds, so a formally empty shell has one too.", "Energies are from the Fermi level, and states are counted down to −17 eV. A shell may have gaps between its marks, so its centre is a mean and needn't be a level. Weight in a distant band can pull a mark far out, and the centre too.", "Densities of states are of both spins, and are converged to about 5%, except beside narrow peaks and in dips. Those at the Fermi level are averaged over about 0.1 eV, so beside a steep edge they take in its tail.", "The empty d shell of K isn't projected on, though those of Ca, Sr and Ba are. So the other atoms' figures take in part of that weight, and can read up to about a fifth higher than they would beside one of those three.", "The rest of the states lies in shells that aren't named, such as most elements' outer s, or in no orbital, as between the atoms. Most metals' empty p shells aren't projected on, so their neighbours' counts and shares take in part of that weight.", "These states are calculated without spin–orbit coupling, which would split Pb 6p and Te 5p."], "structure": {"cell": {"a": 13.326, "c": 6.194}, "sites": [["K", "16j", 0.0862, 0.2749, 0.2601], ["Pb", "2a", 0, 0, 0], ["Te", "4c", 0, 0.5, 0], ["Te", "8i", 0.1506, 0.1506, 0.7662]], "relaxed_in": "r²SCAN+rVV10", "starting_structure": "a guess, made by putting other elements into another crystal's structure, and relaxing or resizing it with learned potentials"}, "values": {"filled_shells": {"K 3p": {"electrons_per_atom": 6.0, "centre_eV": -14.22, "lower_mark_eV": -14.4, "upper_mark_eV": -14.1}, "Pb 6s": {"electrons_per_atom": 1.9, "centre_eV": -7.68, "lower_mark_eV": -10.3, "upper_mark_eV": -3.0}, "Pb 6p": {"electrons_per_atom": 1.9, "centre_eV": null, "lower_mark_eV": null, "upper_mark_eV": -1.4}, "Te 5s": {"electrons_per_atom": 1.8, "centre_eV": -9.98, "lower_mark_eV": -11.2, "upper_mark_eV": -8.9}, "Te 5p": {"electrons_per_atom": 5.0, "centre_eV": -1.42, "lower_mark_eV": -2.8, "upper_mark_eV": -0.7}}, "states_at_the_fermi_level_per_eV_per_atom": 0.23, "mean_states_per_eV_per_atom_in_ranges_from_the_fermi_level": {"−1.5 to 0 eV": 0.91, "−0.3 to 0 eV": 0.37, "0 to 0.3 eV": 0.09, "0 to 1.5 eV": 0.036}, "shares_at_the_fermi_level_percent": {"Te 5p": 85, "Pb 6s": 10, "Te 5s": 1, "the rest": 4}, "states_at_the_fermi_level_per_eV_per_atom_of_its_element": {"Pb 6s": 0.33, "Pb 6p": 0.015, "Te 5s": 0.007, "Te 5p": 0.48}}, "ground_state": {"method": "r²SCAN+rVV10", "program": "our DFT code", "energy_above_hull_meV_per_atom": 0, "magnetic_order": "none"}, "notes_on_the_results": {"notes": ["Part of Pb 6p lies far down, among the s bands, which pull its lower mark down to −8.1 eV, and can pull its centre too, which comes out at −2.53 eV, so neither is given as a value.", "Within 1.5 eV of the Fermi level the density of states, per eV and atom and averaged over about 0.1 eV, is highest (2.03) at −0.95 eV. It stays above half of that from −1.43 to −0.73 eV. Within 1.5 eV of the Fermi level it is lowest (0.022) at +0.60 eV."]}, "run_times": {"this_property": ["Our DFT code, r²SCAN+rVV10 single point with density of states (15 atoms, 7×7×7 k-mesh, 12×12×12 k-mesh for the density of states): 3.7 min on 16 vCPUs (Intel Xeon)."]}}